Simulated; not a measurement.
{"formula": "CaNi4Cu", "space_group": "P-6m2", "property": "orbital make-up of the electronic states", "method": {"name": "r²SCAN, with Löwdin's projections of the states", "program": "our DFT code", "known_error": "In our tests on 61 crystals, our DFT code and VASP agreed within 0.05 eV on a centre and 1 point on a share nine times in ten, but another choice of orbitals often changes a share by 10 to 60% of itself, and typically moves a centre by 0.1 eV, or by 0.3 for an early metal's d and 0.7 for a metal's p."}, "notes": ["Our DFT code projects the states on free atoms' orbitals, made orthogonal by Löwdin's method, and our own script averages over energy, so counts and shares are approximate.", "A shell's centre is the mean energy of the middle 80% of its filled states, over all its element's atoms, and its marks are the means around their 10% and 90% points. Its count includes its share of the bonds, so a formally empty shell has one too.", "Energies are from the Fermi level, and states are counted down to −12 eV. A shell may have gaps between its marks, so its centre is a mean and needn't be a level. Weight in a distant band can pull a mark far out, and the centre too.", "Densities of states are of both spins, and are converged to about 5%, except beside narrow peaks and in dips. Those at the Fermi level are averaged over about 0.1 eV, so beside a steep edge they take in its tail.", "The rest of the states lies in shells that aren't named, such as most elements' outer s, or in no orbital, as between the atoms. Most metals' empty p shells aren't projected on, so their neighbours' counts and shares take in part of that weight.", "The empty d shell of Ca is projected on for the shares, and not for the counts.", "The d shell of Ca is wide enough to take in part of the neighbours' states, so its weight at the Fermi level can be too high.", "The remaining notes are on the crystal's structure and ground state.", "r²SCAN can give a metal moments that are too large, or that the real one lacks, and can choose the wrong order."], "values": {"filled_shells": {"Ni 3d": {"electrons_per_atom": 8.9, "centre_eV": -1.82, "lower_mark_eV": -3.5, "upper_mark_eV": -0.6}, "Cu 3d": {"electrons_per_atom": 9.8, "centre_eV": -3.13, "lower_mark_eV": -4.0, "upper_mark_eV": -1.5}}, "states_at_the_fermi_level_per_eV_per_atom": 0.67, "mean_states_per_eV_per_atom_in_ranges_from_the_fermi_level": {"−1.5 to 0 eV": 1.94, "−0.3 to 0 eV": 0.84, "0 to 0.3 eV": 0.68, "0 to 1.5 eV": 0.5}, "shares_at_the_fermi_level_percent": {"Ni 3d": 78, "Ca 3d": 3, "Cu 3d": 3, "the rest": 16}, "states_at_the_fermi_level_per_eV_per_atom_of_its_element": {"Ca 3d": 0.13, "Ni 3d": 0.79, "Cu 3d": 0.1}}, "structure": {"cell": {"a": 4.901, "c": 3.914}, "sites": [["Ca", "1a", 0, 0, 0], ["Ni", "1c", "1/3", "2/3", 0], ["Ni", "3k", 0.4992, 0.5008, 0.5], ["Cu", "1e", "2/3", "1/3", 0]], "relaxed_in": "r²SCAN", "starting_structure": "a guess, made by putting other elements into another crystal's structure, and relaxing or resizing it with learned potentials"}, "ground_state": {"method": "r²SCAN", "program": "our DFT code", "energy_above_hull_meV_per_atom": 0, "magnetic_order": "ferromagnetic"}, "notes_on_the_results": {"notes": ["Within 1.5 eV of the Fermi level the density of states, per eV and atom and averaged over about 0.1 eV, is highest (2.86) at −1.05 eV. Within 1.5 eV of the Fermi level it is lowest (0.32) at +0.85 eV."]}, "run_times": {"this_property": ["Our DFT code, r²SCAN single point with density of states, 2 runs (6 atoms, 9×9×9 k-mesh, 4,352-point k-mesh for the density of states, spin-polarised): 33 to 37 s each on 16 vCPUs (AMD EPYC).", "Of these, the runs added for the analysis of the shells (methods run: r²SCAN) used 9.9 vCPU-minutes.", "Of these, the runs added for the analysis of the Fermi level (methods run: r²SCAN) used 8.8 vCPU-minutes.", "A calculation may also rest on runs that weren't added for it."]}}